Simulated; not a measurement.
{"series": "Adsorption of the compounds MF6 on bare monoclinic HfO₂(-111)", "what_changes": "the central atom M", "about": "These values are gathered from the members' own records, and the series may have further members that aren't given here. A pair of members is compared in the methods that have both. The methods disagree on it if two put it in opposite orders, each by more than any stated margin, and it's otherwise too close to tell if one is within that margin. Signs are counted likewise. A percentage is null where the mean size is within the margin. Agreement between methods doesn't show that they're right.", "quantities": [{"quantity": "adsorption energy, in eV", "methods_and_checks": ["Plane-wave PAW DFT, with one adsorbate in a periodic slab's cell. A learned potential proposed the poses, r²SCAN+rVV10 relaxed the best, and the other functionals took its lowest structure, which they relaxed again on metals and left as it was elsewhere, so another form may be lower in them. Each value is for the lowest structure found in which the adsorbate stays whole, counted from the clean slab and the free adsorbate, and is negative for binding. A member that reacted in every start, or in effect in its lowest structure, is missing. Reactions weren't searched for and no barrier was calculated, so a member with no remark on a lower product may be only metastable too. Members can also differ in their cell, as each one's coverage shows, and unlike surfaces in their slab's thickness and in how fully they're ended."], "members": [{"member": "SF6", "note": "0.8 per nm²; F bonded to the surface's Hf at 2.63 Å; its class is unchecked against measurements", "r²SCAN+rVV10": -0.45, "rev-vdW-DF2": -0.28, "RPBE-D3": -0.21, "HSE06-D3": -0.39, "ωB97M-V": -0.44}, {"member": "MoF6", "note": "0.8 per nm²; Mo bonded to the surface's O at 1.84 Å; the search also met a lower product of a reaction, at -3.42 eV in r²SCAN+rVV10; its class is unchecked against measurements", "r²SCAN+rVV10": -2.81, "rev-vdW-DF2": -2.1, "RPBE-D3": -1.64, "HSE06-D3": -2.67, "ωB97M-V": -2.73}, {"member": "WF6", "note": "0.8 per nm²; W bonded to the surface's O at 1.83 Å; the search also met a lower product of a reaction, at -3.06 eV in r²SCAN+rVV10; its class is unchecked against measurements", "r²SCAN+rVV10": -2.7, "rev-vdW-DF2": -2.11, "RPBE-D3": -1.71, "HSE06-D3": -2.67, "ωB97M-V": -2.78}], "agreement": {"margin": 0.05, "all methods": {"on_each_member's_sign": {"agree": 3, "disagree": 0}, "on_each_pair's_order": {"agree": 2, "disagree": 1}}, "rev-vdW-DF2 against r²SCAN+rVV10": {"on_each_member's_sign": {"agree": 3, "disagree": 0}, "on_each_pair's_order": {"agree": 2, "disagree": 0, "too_close_to_tell": 1}, "mean_difference": 0.49, "mean_absolute_difference_as_percent_of_the_mean_size": 24.7, "mean_absolute_difference_in_changes_between_members_as_percent_of_their_mean_size": 22.9}, "RPBE-D3 against r²SCAN+rVV10": {"on_each_member's_sign": {"agree": 3, "disagree": 0}, "on_each_pair's_order": {"agree": 2, "disagree": 1}, "mean_difference": 0.8, "mean_absolute_difference_as_percent_of_the_mean_size": 40.3, "mean_absolute_difference_in_changes_between_members_as_percent_of_their_mean_size": 39.4}, "HSE06-D3 against r²SCAN+rVV10": {"on_each_member's_sign": {"agree": 3, "disagree": 0}, "on_each_pair's_order": {"agree": 2, "disagree": 0, "too_close_to_tell": 1}, "mean_difference": 0.0767, "mean_absolute_difference_as_percent_of_the_mean_size": 3.9, "mean_absolute_difference_in_changes_between_members_as_percent_of_their_mean_size": 4.7}, "ωB97M-V against r²SCAN+rVV10": {"on_each_member's_sign": {"agree": 3, "disagree": 0}, "on_each_pair's_order": {"agree": 2, "disagree": 0, "too_close_to_tell": 1}, "mean_difference": 0.00333, "mean_absolute_difference_as_percent_of_the_mean_size": 2.9, "mean_absolute_difference_in_changes_between_members_as_percent_of_their_mean_size": 6.8}}}]}